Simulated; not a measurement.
{"film": "amorphous In₂O₃", "defect": "one H in an oxygen vacancy", "series": "Single H atoms in oxygen vacancies in amorphous In₂O₃, from site to site", "method": "Plane-wave PAW DFT in our DFT code, at the one k-point (¼, ¼, ¼) and at the film's own fixed lattice. r²SCAN found the structures, with the middle of a smooth cutoff at 330 eV in the searches and then at 540 eV. HSE06, DD-PBE0 and HISS are single points at those structures, at 510 eV. DD-PBE0 has 1/ε∞ = 0.243 of exact exchange, by the film's calculated ε∞, and HISS is a double range-separated hybrid. An even number of electrons was relaxed without spin, and then tested for a lower magnetic state in r²SCAN, but in the hybrids only at saddles with a narrow gap. \"HSE06, relaxed\" is no single point, but has each structure converged again in HSE06. At each charge DFT relaxed starting structures about the site, and for a full shell that stayed there a learned potential proposed more. The lowest form at the site was taken, which needn't be the lowest in the cell. Where hops were searched, it then settled, step by step, into any lower minimum that it reaches with its electrons kept, either over less than 0.2 eV or, if that minimum is no hop away, by a way no higher than its lowest hop. Values are for the settled form unless they say otherwise. Only forms with the H on metal were searched, and a hydroxyl beside trapped electrons may lie lower. Further electrons count as the defect's if a metal within 4.2 Å of the H has a good share of them, so their trap may be a new bond beside it. Some starts at −1 moved metals or an O by 1 to 3 Å to make room for one, and how fast such a form arises is unknown. The learned potential followed up only the first round of those starts, and only where that gave a new or lower form. A hop moves an O or H by over 1.5 Å to another site, or changes what an H is bonded to. It keeps any trapped electrons at every minimum and saddle on its way, and in r²SCAN has a barrier back of at least 0.15 eV. Its barrier is r²SCAN's highest saddle over the start, with no zero-point energy or correction for images. Where it has several, those within 0.1 eV of that one were tested too, and some lower ones, as where its prefactor is large. Its rate adds the waiting time over any of them that lengthens the wait by a quarter or more in some method. An untested one may still be the slowest. A rate is along that one way, and counts no time in any minimum but the start. A hop's end may fall further. A single hop may be undone, so these aren't the activation energies of diffusion. Climbing-image nudged elastic bands (NEBs) ran towards the likeliest neighbouring minima. A saddle was sought at each hump, and any that converged was relaxed down both sides, until saddles, or NEBs with no hump, joined the two ends, or a few rounds had run. The lowest hops found are given, with each sort of end in turn. Rates are from harmonic transition-state theory with quantum modes and no thermal expansion, times Skodje and Truhlar's tunnelling factor for a parabolic barrier. A prefactor is one saddle's rate divided by exp(−barrier/kT), so it includes the zero-point energy, which the barrier leaves out. Every method's rate has r²SCAN's prefactor, in which any other mode within 15 cm⁻¹ of zero counts as 15. The modes are the whole cell's, at the lower cutoff. Structures and charges are r²SCAN's. In, Ga and Zn count as bonded to O within 2.65, 2.35 and 2.5 Å, and to H within 2.45, 2.2 and 2.25. A bond to O is broken or made if it passes that by 0.15 Å on both sides. Coordinates are in Å from the O, the vacant site, the H or the middle of two H.", "film's_making": "The film is modelled by 7 cubic, periodic and stoichiometric cells of 180 atoms, with no surface and no hydrogen of their own. A learned potential cooled each from a melt, at 30 K/ps from 1,900 to 700 K, at no pressure. Most compositions were cooled more slowly, but those like this one then tend to crystallise. 5 more of this film's cells were dropped for beginning to crystallise. r²SCAN relaxed the cells to zero pressure, though a cube keeps a shear stress of about 1 GPa, and aged them: it put a vacancy (neutral, and +2) or a proton at each O, or a hydride beside each metal atom, relaxed, undid that and relaxed again, and kept any form that was over 0.04 eV lower with no O–O or metal–metal bond. A wider search can still find lower ones. A sputtered or ALD film isn't made so, and its structure may differ.", "known_errors": "At 34 sites r²SCAN's search was repeated with twice the effort and another seed. Of their 50 lowest barriers, 37 stayed within 0.05 eV. The rest moved by a median of 24%, and three several-fold, mostly as the defect began in another form. At the full cutoff and with opposite finite differences, 12 hops' r²SCAN prefactors moved by 0.08 of a decade (root mean square; 20%), but the harmonic approximation itself wasn't tested. Converged again in cells eight times as large, in r²SCAN at the lower cutoff, 61 barriers moved by 0.10 eV (root mean square; 12% of their mean), and most where the defect rearranges the film widely. Nine more had saddles whose filled level lay over r²SCAN's conduction edge or within 0.3 eV of it, and at least four of those ionised. Even with their electrons kept at the defect, the nine fell by 25% on average (17% in HSE06 at those structures), and two by over 75%. At the same structures, 31 r²SCAN barriers differed in VASP by 0.05 eV (root mean square; 6%). Against the RPA at the same structures, 36 barriers of defects with H were on average 12% lower in r²SCAN, and 7 to 8% in HSE06 and DD-PBE0, while HISS's scattered by 12%. For 24 of bare vacancies, the root mean square difference was 5% in HSE06 and DD-PBE0, 10% in r²SCAN and 14% in HISS.", "lab_check": "We found no measured barrier or rate that is known to be this defect's, so these values are unchecked. Models of films' anneals and transistors' drift that were built on like calculations have missed their tests against measurements.", "cell": {"atoms": "In72 O108", "side_Å": 13.44, "film's_density_g/cm³": 6.77}, "site": "cell 4, site 116 (In4), an O that was chosen at random, apart from its cell's others", "charges": [{"charge": "+1", "start": {"vacant_O_site_in_the_perfect_film": {"its_metals_(and_how_many_O_each_has)": "In at 2.15 Å (5 O), In at 2.17 Å (6 O), In at 2.20 Å (5 O), In at 2.33 Å (6 O)", "Bader_charge_e": -1.29, "electron's_potential_energy_over_the_mean_at_O_eV": -0.35}, "hydrogen_is": "H on metal", "hydrogen": [{"nearest_O_Å": 2.373, "its_metals": "In at 1.75 Å (4 O), In at 2.29 Å (5 O)", "Bader_charge_e": -0.42}]}, "search": "62 relaxations at neighbouring places, 46 NEBs and 63 saddles, after pooling with another search in this cell", "ionising": "It can give electrons to the conduction band, as it becomes a hydroxyl. In r²SCAN the lowest such way found has its top 0.97 eV over the start. That is only an upper bound, and has no rate, since the band lies well over its true edge at this k-point.", "hops": [{"hop": "from H on metal to a hydroxyl", "saddles_on_the_way": 1, "H_moves_Å": [1.92], "film's_change": {"furthest_move": "In by 0.27 Å"}, "saddle": {"its_unstable_mode_moves_most": "H", "hydrogen": [{"nearest_O_Å": 1.411, "next_O_Å": 2.74, "between_those_O_Å": 3.15, "nearest_O's_metals": "In at 2.12 Å (5 O), In at 2.14 Å (5 O), In at 2.38 Å (6 O)", "its_metals": "In at 1.95 Å (4 O), In at 2.23 Å (5 O)", "Bader_charge_e": -0.03}], "atoms_within_3.5_Å_of_the_moving_H_xyz": "H 0.00 0.00 0.00; O 0.12 -1.36 0.36; In -0.47 1.17 -1.49; In 1.76 0.86 1.05; In -1.95 -1.49 -0.04; O -1.91 -0.53 -1.90; O 2.71 -0.41 -0.27; O 0.90 -0.42 -2.70; In 1.67 -1.93 -1.36; O 0.19 1.91 2.18; O -2.80 -0.03 1.27; O 1.34 -0.40 2.84; In 0.52 -2.27 2.26; In -1.95 1.99 1.99; O 2.05 2.81 0.28", "imaginary_wavenumber_cm⁻¹": 1254}, "end": {"hydrogen_is": "a hydroxyl", "hydrogen": [{"nearest_O_Å": 0.975, "next_O_Å": 2.48, "between_those_O_Å": 2.89, "nearest_O's_metals": "In at 2.15 Å (5 O), In at 2.19 Å (5 O), In at 2.55 Å (6 O)", "Bader_charge_e": 0.49}], "trapped_electrons": {"of_the_highest_filled_level": "In with 4 O has 19% (and gains 0.65 e)"}}, "end_over_the_start_eV": {"r²SCAN": 0.17, "HSE06": 0.24, "DD-PBE0": 0.28, "HISS": 0.61}, "barrier_eV": {"r²SCAN": 0.83, "HSE06": 0.9, "DD-PBE0": 0.91, "HISS": 1.14, "HSE06, relaxed": 0.9}, "barrier's_range_across_methods": {"eV": 0.31, "percent_of_their_mean": 33}, "zero-point_change_eV": -0.07, "rates": {"100 °C": {"prefactor_THz": 290.0, "log10_of_the_rate_per_second": {"r²SCAN": 3.2, "HSE06": 2.3, "DD-PBE0": 2.2, "HISS": -0.9, "HSE06, relaxed": 2.3}, "range_in_decades": 4.1, "H's_rate_over_D's": 3.7}, "250 °C": {"prefactor_THz": 99.0, "log10_of_the_rate_per_second": {"r²SCAN": 6.0, "HSE06": 5.3, "DD-PBE0": 5.2, "HISS": 3.0, "HSE06, relaxed": 5.3}, "range_in_decades": 2.9, "H's_rate_over_D's": 2.2}, "400 °C": {"prefactor_THz": 66.0, "log10_of_the_rate_per_second": {"r²SCAN": 7.6, "HSE06": 7.1, "DD-PBE0": 7.0, "HISS": 5.3, "HSE06, relaxed": 7.1}, "range_in_decades": 2.3, "H's_rate_over_D's": 1.8}}, "notes": ["At the end, in r²SCAN and HSE06, the highest filled level lies over the conduction edge or within 0.3 eV of it, so in a larger cell the band may take its electrons.", "At the end, relaxing in HSE06 led to another structure, with a move of 0.8 Å, so that has no value."]}, {"hop": "from H on metal to a hydroxyl", "saddles_on_the_way": 3, "H_moves_Å": [2.77], "film's_change": {"furthest_move": "O by 1.84 Å", "move_over_0.5_Å": "13 O and 3 In", "bonds_broken": "13 In–O", "bonds_made": "14 In–O"}, "saddle": {"its_unstable_mode_moves_most": "H", "hydrogen": [{"nearest_O_Å": 1.502, "its_metals": "In at 1.95 Å (4 O)", "Bader_charge_e": -0.07}], "atoms_within_3.5_Å_of_the_moving_H_xyz": "H 0.00 0.00 0.00; O 0.19 1.46 -0.28; In -0.10 -1.51 -1.23; In 1.24 1.33 1.66; In -1.61 -0.60 1.95; O 2.52 0.00 0.77; O 0.99 -0.23 -2.45; O -2.65 0.35 0.36; O -0.72 1.35 2.28; In -1.68 2.36 0.05; O -1.74 -0.64 -2.33; In -0.66 0.95 -3.06; In 2.29 -1.95 1.48", "imaginary_wavenumber_cm⁻¹": 1322}, "end": {"hydrogen_is": "a hydroxyl", "hydrogen": [{"nearest_O_Å": 1.05, "next_O_Å": 1.45, "between_those_O_Å": 2.49, "nearest_O's_metals": "In at 2.11 Å (6 O), In at 2.21 Å (6 O), In at 2.24 Å (5 O)", "Bader_charge_e": 0.63}], "trapped_electrons": {"of_the_highest_filled_level": "In with 4 O has 19% (and gains 0.55 e), In with 5 O has 15% (and gains 0.42 e)", "closest_of_those_metals": "In–In at 3.27 Å, against 3.71 in the perfect film"}}, "end_over_the_start_eV": {"r²SCAN": -0.38, "HSE06": -0.4, "DD-PBE0": -0.39, "HISS": -0.17, "HSE06, relaxed": -0.4}, "barrier_eV": {"r²SCAN": 1.46, "HSE06": 1.5, "DD-PBE0": 1.51, "HISS": 1.72, "HSE06, relaxed": 1.49}, "barrier's_range_across_methods": {"eV": 0.26, "percent_of_their_mean": 17}, "zero-point_change_eV": -0.04, "rates": {"100 °C": {"prefactor_THz": 38.0, "log10_of_the_rate_per_second": {"r²SCAN": -6.1, "HSE06": -6.7, "DD-PBE0": -6.8, "HISS": -9.6, "HSE06, relaxed": -6.5}, "range_in_decades": 3.5, "H's_rate_over_D's": 4.4}, "250 °C": {"prefactor_THz": 12.0, "log10_of_the_rate_per_second": {"r²SCAN": -1.0, "HSE06": -1.4, "DD-PBE0": -1.5, "HISS": -3.5, "HSE06, relaxed": -1.3}, "range_in_decades": 2.5, "H's_rate_over_D's": 2.3}, "400 °C": {"prefactor_THz": 7.8, "log10_of_the_rate_per_second": {"r²SCAN": 2.0, "HSE06": 1.7, "DD-PBE0": 1.6, "HISS": 0.0, "HSE06, relaxed": 1.8}, "range_in_decades": 1.9, "H's_rate_over_D's": 1.9}}}, {"hop": "H moves among the metals", "saddles_on_the_way": 3, "H_moves_Å": [4.27], "film's_change": {"furthest_move": "O by 1.82 Å", "move_over_0.5_Å": "9 O and 2 In", "bonds_broken": "13 In–O", "bonds_made": "11 In–O"}, "saddle": {"its_unstable_mode_moves_most": "H", "hydrogen": [{"nearest_O_Å": 2.119, "its_metals": "In at 1.74 Å (4 O), In at 2.00 Å (5 O)", "Bader_charge_e": -0.34}], "atoms_within_3.5_Å_of_the_moving_H_xyz": "H 0.00 0.00 0.00; In 0.94 1.02 1.04; In -1.30 -1.49 -0.29; O 0.61 -1.98 0.46; O -0.07 2.14 -0.70; O -1.45 -0.41 -2.17; In -1.84 1.94 0.40; O -2.82 0.10 0.22; O 1.12 -0.24 2.75; O -0.57 2.09 2.16; In -0.80 1.73 -2.72; In 0.39 -2.20 2.47; O 1.32 -1.81 -2.67; O 0.97 0.84 -3.25", "imaginary_wavenumber_cm⁻¹": 403}, "end": {"hydrogen_is": "H on metal", "hydrogen": [{"nearest_O_Å": 2.322, "its_metals": "In at 1.97 Å (5 O), In at 1.99 Å (5 O), In at 2.28 Å (6 O)", "Bader_charge_e": -0.48}]}, "end_over_the_start_eV": {"r²SCAN": 2.43, "HSE06": 2.36, "DD-PBE0": 2.37, "HISS": 2.45, "HSE06, relaxed": 2.33}, "barrier_eV": {"r²SCAN": 3.21, "HSE06": 3.02, "DD-PBE0": 3.04, "HISS": 3.0, "HSE06, relaxed": 2.98}, "barrier's_range_across_methods": {"eV": 0.23, "percent_of_their_mean": 8}, "zero-point_change_eV": 0.08, "rates": {"100 °C": {"prefactor_THz": 0.17, "log10_of_the_rate_per_second": {"r²SCAN": -32.1, "HSE06": -29.6, "DD-PBE0": -29.9, "HISS": -29.3, "HSE06, relaxed": -29.0}, "range_in_decades": 3.1, "H's_rate_over_D's": 1.3}, "250 °C": {"prefactor_THz": 0.24, "log10_of_the_rate_per_second": {"r²SCAN": -19.5, "HSE06": -17.7, "DD-PBE0": -17.9, "HISS": -17.5, "HSE06, relaxed": -17.3}, "range_in_decades": 2.2, "H's_rate_over_D's": 1.3}, "400 °C": {"prefactor_THz": 0.28, "log10_of_the_rate_per_second": {"r²SCAN": -12.6, "HSE06": -11.2, "DD-PBE0": -11.3, "HISS": -11.0, "HSE06, relaxed": -10.9}, "range_in_decades": 1.7, "H's_rate_over_D's": 1.3}}}], "notes": ["The search ended while the defect was still finding lower forms, so few of this one's hops were tried."]}], "note_on_the_runs": "A run of rough relaxations has up to four, with the time of all and the steps of the longest.", "run_times": ["rough r²SCAN relaxations of a search, in our DFT code, 17 runs (180 atoms): 367 to 801 s each on 8 vCPUs (AMD EPYC, Intel Xeon).", "rough r²SCAN bands, with their saddles and descents, in our DFT code, 46 runs (180 atoms): 247 to 4,243 s each on 8 vCPUs (AMD EPYC, AMD EPYC 9755, Intel Xeon).", "rough r²SCAN relaxations of a search, in our DFT code, 9 runs (180 atoms): 687 to 1,717 s each on 4 vCPUs (AMD EPYC, AMD EPYC 9755, Intel Xeon).", "a rough r²SCAN saddle and its descents, in our DFT code (180 atoms): 606 s on 4 vCPUs (Intel Xeon).", "r²SCAN saddle search and single point, in our DFT code, 4 runs (180 atoms): 381 to 505 s each on 8 vCPUs (AMD EPYC, AMD EPYC 9755).", "single points in HSE06, DD-PBE0, HISS, with the search for lower states, in our DFT code, 2 runs (180 atoms): 42 to 101 s each on one H100.", "HSE06 saddle search and single point, in our DFT code (180 atoms): 31 s on one H100.", "r²SCAN relaxation and single point, in our DFT code, 3 runs (180 atoms): 308 to 510 s each on 8 vCPUs (AMD EPYC).", "HSE06 relaxation and single point, in our DFT code (180 atoms): 37 s on one H100.", "the whole cell's rough r²SCAN force constants, by finite differences, in our DFT code, 2 runs (180 atoms): 206 to 209 s each on one H100.", "single points in HSE06, DD-PBE0, HISS, with the search for lower states, in our DFT code, 4 runs (180 atoms): 38 to 119 s each on one H200.", "HSE06 saddle search and single point, in our DFT code, 2 runs (180 atoms): 43 to 46 s each on one H200.", "HSE06 relaxation and single point, in our DFT code, 2 runs (180 atoms): 23 to 27 s each on one H200.", "the whole cell's rough r²SCAN force constants, by finite differences, in our DFT code, 2 runs (180 atoms): 218 to 220 s each on one H200."]}